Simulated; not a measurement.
{"reaction": "WOCl4 + SiF2 → WO(SiClF2)Cl3", "what": "Insertion in the gas: SiF2 inserts into the W–Cl bond.", "about": "One reaction of two uncharged molecules in the gas. The first is a precursor for atomic layer or chemical vapour deposition, a fragment of one or the product of its earlier exchanges, and the other a co-reactant, etchant, by-product or radical that it may meet. Such reactions run where doses overlap, and are only analogues of those on a surface. The reaction was listed by rule, so the same pair may react faster in another way, and its molecules may never have been made. Each is taken as a monomer, though some, such as BH3 and many of Al's, dimerise. Formulas show which atoms are joined, and no multiple bonds.", "method": {"program": "PySCF 2.15.1, in Gaussian basis sets with density fitting. Elements beyond Kr have scalar-relativistic core potentials, and lighter ones no relativity.", "search": "The learned potential OrbMol-v2 searched each molecule's shapes, conformers and spins. It sought the path from random guesses with the bonds half made, and by drawing the free molecules together, and followed each saddle down on both sides. Isomers of one complex are taken to interconvert freely.", "structures": "The lowest few forms of each molecule and the lowest path's saddles were relaxed in ωB97X-D3(BJ), in def2-TZVP with def2-SVP on C and H. So were that path's intermediates, and the reactants' complex and the deepest one where the potential binds them by over 34 kJ/mol, in one whole spin. That functional also gave the harmonic vibrations (by finite differences), the dipoles, the Mayer bond orders and the Hirshfeld charges, whose free atoms are spherical, spin-restricted Hartree–Fock ones.", "energies": "Single points on those structures in def2-TZVPD, with no counterpoise correction. ωB97M-V is the main method, and each molecule has the spin that is lowest in it. Open shells are unrestricted, and so is a singlet saddle, pair's complex or molecule with a partly filled d shell, where ωB97X-D3(BJ) finds that lower. Those states were tested for stability only in that functional, from which the others start. The d⁰ molecules of Cr, Ru and Os were tested too, unless a doubt says otherwise, but are taken as open shells only where all four functionals prefer that by 8 kJ/mol or more, since exact exchange favours it. Other singlet molecules are restricted and untested. r²SCAN has no exact exchange, and usually puts barriers too low. Spin–orbit coupling is left out, but for the levels of free O, OH and halogen atoms, which are from separate first-order PBE0 runs in our DFT code.", "CCSD(T)": "On restricted Hartree–Fock orbitals with a frozen core, in def2-TZVPP, plus MP2's change on going to def2-QZVPP. It isn't extrapolated to a complete basis. Transition metals' outer s and p shells, and the d shells of Ga to Br and In to I, are correlated in these valence bases with no counterpoise correction, which overbinds their saddles and complexes (by up to 26 kJ/mol, or 39%, in a few tests in MP2).", "thermal_terms": "Ideal gases at 1 bar, of rigid rotors with unscaled harmonic vibrations, each in one conformer. The entropy of modes under about 100 cm⁻¹ is damped by Grimme's formula. All the methods share these terms.", "rates": "Transition-state theory from the free reactants over each saddle, with Eckart's tunnelling. That is in series with their meeting, as hard spheres 5 Å across, and with the products' parting, by detailed balance with such a meeting (or for a single product, with its falling apart at kT/h). They're forward rates, in the limit of high pressure, with any complex in a steady state. An error of 10 kJ/mol changes one eightfold at 300 °C. The shared entropies' error can be tenfold too, and isn't in the spread."}, "known_errors": ["Against measurements on small molecules, ωB97M-V missed three of our five marks. Its reaction enthalpies are off by 7 kJ/mol on average (8%) in 27 cases with no transition metal, which passed, and by 20 (24%) in 14 with one, which missed. Its 16 rates of abstraction are off threefold on average, which passed. Its 12 other rates are off twentyfold, and their changes between like cases by 106%, which missed. The worst are its only two of transition metals: Ti(NMe2)4 with NH3 is ten million times too slow, for no known reason, and Fe(CO)4 with H2, which changes spin, 20,000 times too fast. Its 20 activation energies are off by 7 kJ/mol (42%), which missed. In that order CCSD(T), which lacks that Ti case, is off by 6%, 16%, elevenfold, eightfold and 21%. Four more cases have no calculated rate. Nearly all the rates are of silanes and germanes, and none is of Mo, W, Ru, Rh or Ir, nor of an exchange between centres, a silylation, an addition to an oxo or a transfer of O.", "In 47 random cases with a rate, most of them small, a separate search from other random starts gave one over ten times higher in 1 (2%), by 300,000 times, and over ten times lower in 2.", "DFT refines only the potential's lowest saddle for a stage, unless that fails. "], "molecules": {"WOCl4": {"spin": "singlet", "reacting_bonds": ["W–Cl 2.28 Å, order 1.10"], "charges_e": ["W +0.69"], "dipole_D": 0.46, "symmetry_number": 4}, "SiF2": {"spin": "singlet", "dipole_D": 1.09, "symmetry_number": 2}, "WO(SiClF2)Cl3": {"spin": "singlet", "reacting_bonds": ["W–Si 2.55 Å, order 0.86", "Si–Cl 2.03 Å, order 1.21"], "charges_e": ["W +0.58", "Si +0.35"], "dipole_D": 1.55, "symmetry_number": 1}}, "the_parted_bond_in_the_product": "W–Cl 3.63 Å, order 0.06", "reaction_enthalpy_at_298_K_kJ_mol": {"ωB97M-V": -156.1, "PW6B95-D3(BJ)": -158.6, "PBE0-D3(BJ)": -171.7, "r²SCAN-D4": -169.8, "CCSD(T)": -159.2, "range": "15.6 kJ/mol, 10% of their mean size", "signs": "agree"}, "of_which_zero_point_kJ_mol": 7.8, "reaction_entropy_at_298_K_J_mol_K": -164.5, "ωB97M-V_reaction_free_energy_at_1_bar_kJ_mol": {"100 °C": -94.1, "200 °C": -76.8, "300 °C": -59.7, "400 °C": -42.6}, "paths": [{"whole_spin": "singlet", "tries": 64, "path": "The lowest found. A lower one may exist.", "stages": [{"no_barrier": "On the potential the free reactants can fall together into the product with no barrier. ωB97X-D3(BJ) single points at 24 places on that approach, from +1 to -200 kJ/mol over those molecules in their lowest spins, show none over 4 kJ/mol, though one between two of them wouldn't show, and that functional and basis tend to bind more than ωB97M-V does."}], "lowest_complexes_found": [{"what": "the reactants' complex", "enthalpy_over_the_free_reactants_at_298_K_kJ_mol": {"ωB97M-V": -33.9, "PW6B95-D3(BJ)": -35.4, "PBE0-D3(BJ)": -31.2, "r²SCAN-D4": -34.6, "range": "4.2 kJ/mol, 12% of their mean size", "signs": "agree"}, "entropy_at_298_K_J_mol_K": -153.5, "parting": ["W–Cl 2.40 Å, order 0.77"], "forming": ["W–Si 3.45 Å, order 0.03", "Si–Cl 2.61 Å, order 0.37"], "other_bonds_between_the_two": ["W–F 2.36 Å, order 0.19"], "charge_on_the_first_reactants_atoms_e": 0.06}]}], "rates": {"no_saddle": "The methods enter only by the reaction's free energy, so their agreement says nothing of the rate's error.", "°C": [100, 200, 300, 400], "log10_rate_constant_cm3_per_molecule_and_s": {"hard spheres": [-9.5, -9.5, -9.4, -9.4]}, "ωB97M-V_log10_chance_per_collision": [0.0, 0.0, 0.0, 0.0], "ωB97M-V_limited_at_300_°C_by": "the reactants' meeting, so this is only a ceiling, and the need to line up can make the real rate far lower"}, "doubts": ["A single product has to lose its energy in collisions, so at a reactor's low pressure the rate can be far lower, or the product may fall apart in another way."], "run_times": ["search over shapes, conformers and spins, with the learned potential OrbMol-v2, 3 runs (3 to 9 atoms): 10 to 29 s each on 4 vCPUs (AMD EPYC, Intel Xeon).", "ωB97X-D3(BJ) relaxations and vibrations, and single points in four functionals, in PySCF (6 atoms): 356 s on 8 vCPUs (AMD EPYC).", "ωB97X-D3(BJ) relaxations and vibrations, and single points in four functionals, in PySCF (3 atoms): 40 s on 4 vCPUs (AMD EPYC).", "ωB97X-D3(BJ) relaxations and vibrations, and single points in four functionals, in PySCF (9 atoms): 1,078 s on 16 vCPUs (AMD EPYC).", "search for a reaction's path, with the learned potential OrbMol-v2 (9 atoms): 140 s on 16 vCPUs (Intel Xeon).", "ωB97X-D3(BJ) single points along a path, in PySCF (9 atoms): 359 s on 16 vCPUs (Intel Xeon).", "ωB97X-D3(BJ) relaxation of a complex, its vibrations, and single points in four functionals, in PySCF (9 atoms): 1,259 s on 16 vCPUs (Intel Xeon).", "CCSD(T) in a triple-zeta basis, and MP2 in that and a quadruple-zeta one, in PySCF (6 atoms): 892 s on 8 vCPUs (AMD EPYC).", "CCSD(T) in a triple-zeta basis, and MP2 in that and a quadruple-zeta one, in PySCF (3 atoms): 43 s on 4 vCPUs (AMD EPYC).", "CCSD(T) in a triple-zeta basis, and MP2 in that and a quadruple-zeta one, in PySCF (9 atoms): 2,125 s on 32 vCPUs (Intel Xeon)."]}